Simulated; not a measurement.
{"formula": "BiMgO(AsO4)", "space_group": "P-1", "property": "elastic stiffness", "method": {"name": "r²SCAN, from the stresses under strains of about 1% with the atoms relaxed, at 0 K", "program": "dft", "known_error": "In our tests of r²SCAN on semiconductors and insulators without moments, the bulk modulus was typically 6% from the measured one (167 crystals), and the shear modulus 4%, mostly too high (57)."}, "notes": ["The constants are the independent ones, in Voigt's notation, with x along a and y in the plane of a and b.", "The first three moduli are a polycrystal's, as Hill's means of Reuss's and Voigt's bounds, and they give the sound speeds and the Debye temperature. The hydrostatic bulk modulus is a single crystal's, in the limit of zero pressure. The minimum conductivity is Cahill's estimate of what vibrations alone would carry in the same solid fully disordered, at high temperature, and isn't the crystal's.", "An elastically stable crystal can still have unstable vibrations.", "The values leave out spin–orbit coupling.", "The remaining notes are on the crystal's structure and ground state.", "With spin–orbit coupling a gap in r²SCAN is usually too narrow, so it needn't be nearer the real one than the gap without."], "structure": {"cell": {"a": 5.29, "b": 6.764, "c": 6.868, "alpha": 110.81, "beta": 107.95, "gamma": 95.86}, "sites": [["Bi", "2i", 0.0921, 0.2609, 0.0321], ["Mg", "2i", 0.331, 0.8656, 0.7295], ["As", "2i", 0.3425, 0.3161, 0.6127], ["O", "2i", 0.0814, 0.2751, 0.3742], ["O", "2i", 0.234, 0.1549, 0.7258], ["O", "2i", 0.2688, 0.9998, 0.0477], ["O", "2i", 0.3721, 0.7394, 0.4277], ["O", "2i", 0.4181, 0.5832, 0.7921]], "relaxed_in": "r²SCAN", "starting_structure": "a guess, made by putting other elements into another crystal's structure, and relaxing or resizing it with learned potentials"}, "values": {"bulk_modulus_GPa": 70.2, "shear_modulus_GPa": 39.8, "young_modulus_GPa": 100, "poisson_ratio": 0.26, "elastically_stable": true, "elastic_constants_GPa": {"C11": 135, "C12": 42.0, "C13": 41.3, "C22": 146, "C23": 41.5, "C33": 132, "C44": 40.8, "C55": 48.5, "C66": 38.2, "C14": 5.1, "C15": -2.5, "C16": 11.4, "C24": 5.8, "C25": 5.4, "C26": 4.1, "C34": 7.3, "C35": -12.4, "C36": 15.0, "C45": 23.3, "C46": 0.4, "C56": 7.4}, "density_g_per_cm3": 6.07, "hydrostatic_bulk_modulus_GPa": 66.8, "bulk_modulus_bounds_GPa": [66.8, 73.6], "shear_modulus_bounds_GPa": [34.9, 44.7], "universal_anisotropy_index": 1.5, "bulk_over_shear_modulus": 1.77, "young_moduli_along_x_y_z_GPa": [114, 124, 99.0], "linear_compressibilities_along_x_y_z_per_TPa": [5.05, 3.85, 6.06], "longitudinal_sound_speed_km_per_s": 4.5, "transverse_sound_speed_km_per_s": 2.56, "mean_sound_speed_km_per_s": 2.84, "debye_temperature_K": 358, "minimum_lattice_thermal_conductivity_W_per_m_K": 0.96}, "ground_state": {"method": "r²SCAN", "program": "dft", "energy_above_hull_meV_per_atom": 0, "magnetic_order": "none"}, "notes_on_the_results": {"notes": ["The remaining notes are on the crystal's structure and ground state.", "Without spin–orbit coupling, a wide gap in r²SCAN of an oxide of Bi is typically within about 10% of the measured edge of absorption."]}, "run_times": {"this_property": ["r²SCAN relaxation in a fixed cell for the elastic constants, 13 runs (16 atoms, 96 k-points): from 17 s to 32 s (both of those: 6 steps) on 16 vCPUs (AMD EPYC), summing to 5.0 min."]}}